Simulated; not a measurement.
{"material": "R-3m GeSb₂Te₄(0001) on I4₁/amd TiO₂(101)", "family": "junctions of semiconductors and insulators", "design": {"substrate": "TiO2 I4_1/amd", "film": "GeSb2Te4", "fit": 1}, "method": "One abrupt interface between two stoichiometric slabs in vacuum, at 0 K, with the film strained to the substrate. Indices are on the axes of each space group's standard setting. Each crystal was relaxed beforehand in r²SCAN+rVV10 in VASP. The learned potential PET-MAD ranked its faces and endings, and with D3 chose the arrangement, and but for magnetic metals and some other magnets set the film's thinning and inner displacements and each slab's far face, which DFT holds as they are. r²SCAN+rVV10 in our DFT code (PAW, 480 eV, dipole correction) relaxed up to 6 Å on each side of the interface, and the same atoms of each slab alone, for up to three pairs of endings. The values are those of the pair with the highest work of separation less the cost of its two cuts, which is the potential's less what the bare slabs gain in DFT. Band edges are those of the unstrained bulk crystals in HSE06, plus any spin–orbit shift, lined up by the atoms' potentials in each slab's middle, and followed to the interface along any field there. The spin–orbit shifts of GeSb₂Te₄ are HSE06's own, on that build. They're how far the whole zone's edges move, against the mean potential, when the coupling is turned on.", "check_against_measurements": {"summary": "The valence offsets were compared with published measurements on 103 pairs, whatever face was measured, and the conduction offsets on 40, many of them derived from measured gaps. They were 0.91 and 0.93 eV off (root mean square). Half of the valence offsets were within 0.38 eV, but 19 missed by over 1 eV, and the worst by 3.9 eV. Sorted afterwards, those with a face that is said to be made neutral by a partly filled plane, or with a warning of a field, did no better than predicting no change, and those with a gap of over 6 eV were about 1.2 eV off. The work and the dipole are unchecked. About a fifth of the library was added after this comparison: most of its magnets, ordered alloys and semimetals, every crystal of over 24 atoms, and those with Pr, Nd or a noble gas.", "properties": {"valence offset": {"bar": "missed, with a mean error in a change of 0.92 eV, against a bar of 0.35 and 1.76 for predicting no change", "least_change_taken_as_resolved": "0.95 eV"}, "conduction offset": {"bar": "missed, with a mean error in a change of 0.70 eV, against a bar of 0.35 and 1.42 for predicting no change", "least_change_taken_as_resolved": "0.95 eV"}}}, "known_limit": "Our DFT code often warns that a k-mesh, which is shifted off Γ, lacks the crystal's symmetry. For 107 bulk crystals with that warning, the HSE06 gaps were within 0.1 eV of VASP's. Its effect on the slabs is untested.", "warnings": ["GeSb₂Te₄ is a small ordered cell, which stands for a crystal whose mixed atoms are usually disordered. Its gap and band edges may differ from a random one's by a few tenths of an eV.", "Nothing tests how far the two crystals would react in time, or whether this interface could be grown. Other faces, endings or oxygen contents can give very different values."], "caution": "Some of these results are doubtful; see the notes after them.", "substrate": {"formula": "TiO2", "space_group": "I4_1/amd", "lattice_lengths_A": [3.785, 3.785, 9.516], "face": "(101)", "cells_in_the_ending": 1, "outer_planes_before_relaxing": "O, TiO at 0.8 Å, TiO at 1.5 Å, O at 2.3 Å", "on_the_relaxed_bare_face": "each element's outermost atom lies at a depth of 0.0 Å for O and 0.8 Å for Ti", "hse06_gap_eV": 3.59, "r2scan_rvv10_gap_without_spin_orbit_coupling_eV": 2.48, "spin_orbit_coupling_included": false, "bare_ionisation_energy_eV": 8.53, "bare_electron_affinity_eV": 4.94}, "film": {"formula": "GeSb2Te4", "space_group": "R-3m", "lattice_lengths_A": [4.26, 4.26, 41.25], "face": "(0001)", "cells_in_the_ending": 1, "outer_planes_before_relaxing": "Te, Sb at 1.7 Å", "on_the_relaxed_bare_face": "each element's outermost atom lies at a depth of 0.0 Å for Te, 1.7 Å for Sb and 5.4 Å for Ge", "note": "The lattice lengths are the unstrained crystal's, and the bare levels the strained film's.", "hse06_gap_eV": 0.12, "r2scan_rvv10_gap_without_spin_orbit_coupling_eV": 0.31, "spin_orbit_coupling_included": true, "bare_ionisation_energy_eV": 4.55, "bare_electron_affinity_eV": 4.42}, "fit": "5 cells of GeSb₂Te₄(0001) on 4 of TiO₂(101), with [10-10] along [010], in 77.5 Å² and 214 atoms; the film is strained by +2.6% and −3.8% in the plane and +0.9% along its normal", "values": {"valence_offset_eV": 3.44, "conduction_offset_eV": -0.03, "work_of_separation_J_per_m2": 0.27, "shortest_distance_across_A": 3.03, "interface_dipole_eV": -0.55, "alignment": "between types I and II, as the two conduction edges are nearly level"}, "standard_errors": {"valence_offset_eV": 0.2, "conduction_offset_eV": 0.2, "interface_dipole_eV": 0.2}, "definitions": {"valence_offset_eV": "The film's valence edge less the substrate's.", "conduction_offset_eV": "The film's conduction edge less the substrate's.", "work_of_separation_J_per_m2": "The energy to part the interface into two relaxed slabs, with the film still strained.", "shortest_distance_across_A": "The shortest distance between an atom of the substrate and one of the film.", "interface_dipole_eV": "How far joining raises the film's levels against the substrate's, from where a common vacuum level puts them.", "standard_errors": "Rough allowances for tied endings, a field in a slab, charge in r²SCAN's bands or a semimetal's gap on the k-mesh. They aren't statistical, and leave out the method's own error."}, "search": ["the learned potential PET-MAD, with D3's dispersion, relaxed 32 placings, and has a work of separation of 0.29 J/m² for this one", "TiO₂ ends, before relaxing and in one cell of its face, in O, TiO at 0.8 Å, TiO at 1.5 Å, O at 2.3 Å", "GeSb₂Te₄ ends, before relaxing and in one cell of its face, in Te, Sb at 1.7 Å"], "other_endings": [], "bonding": "shortest distance across 3.03 Å (Te–O, the film's atom first); contacts within 1.17 times their covalent radii and 0.7 Å of both atoms' shortest: none", "structure": {"cell_A": [[7.571, 0.0, 0.0], [-3.785, 10.242, 0.0], [0.0, 0.0, 60.48]], "symbols": "O Ti O O Ti O O Ti O O Ti O O Ti O O Ti O O Ti O O Ti O O Ti O O Ti O O Ti O O Ti O O Ti O O Ti O O Ti O O Ti O O Ti O O Ti O O Ti O O Ti O O Ti O O Ti O O Ti O O Ti O O Ti O O Ti O O Ti O O Ti O O Ti O O Ti O O Ti O O Ti O O Ti O O Ti O O Ti O O Ti O O Ti O O Ti O O Ti O O Ti O O Ti O O Ti O O Ti O O Ti O O Ti O O Ti O O Ti O O Ti O Te Sb Te Ge Te Sb Te Te Sb Te Ge Te Sb Te Te Sb Te Ge Te Sb Te Te Sb Te Ge Te Sb Te Te Sb Te Ge Te Sb Te Te Sb Te Ge Te Sb Te Te Sb Te Ge Te Sb Te Te Sb Te Ge Te Sb Te Te Sb Te Ge Te Sb Te Te Sb Te Ge Te Sb Te", "substrate_atoms": 144, "positions_from_the_learned_potential_A": [[-0.0, 0.95, 6.58], [-0.0, 2.56, 7.43], [1.89, 3.06, 7.21], [-0.0, 4.52, 7.98], [1.88, 4.89, 8.0], [-0.0, 1.63, 8.94], [1.89, 4.5, 10.04], [0.0, 1.14, 10.83], [1.89, 1.54, 10.96], [-0.0, 3.02, 11.52], [1.89, 3.39, 11.66], [-0.0, 0.11, 12.39], [1.89, 3.05, 13.57], [1.89, 4.9, 14.3], [1.89, 0.14, 14.45], [-0.0, 1.62, 15.03], [1.89, 1.99, 15.18], [1.89, 3.83, 15.91], [1.89, 1.65, 17.08], [1.89, 3.5, 17.82], [0.0, 3.86, 17.96], [-0.0, 0.22, 18.55], [1.89, 0.59, 18.7], [1.89, 2.43, 19.43], [1.89, 0.25, 20.6], [1.89, 2.1, 21.33], [0.0, 2.44, 21.47], [1.9, 3.93, 22.03], [0.01, 4.33, 22.14], [1.9, 0.97, 22.97], [0.0, 3.83, 24.04], [1.9, 0.58, 24.98], [0.0, 0.95, 25.02], [1.9, 2.41, 25.79], [0.01, 2.9, 25.56], [-0.02, 4.51, 26.41], [-1.9, 6.07, 6.58], [-1.9, 7.68, 7.43], [-0.0, 8.18, 7.21], [-1.9, 9.64, 7.98], [-0.01, 10.01, 8.0], [-1.89, 6.75, 8.94], [-0.0, 9.62, 10.04], [-1.89, 6.26, 10.83], [0.0, 6.66, 10.96], [-1.89, 8.14, 11.52], [0.0, 8.51, 11.66], [-1.89, 5.23, 12.39], [0.0, 8.17, 13.57], [0.0, 10.02, 14.3], [0.0, 5.26, 14.45], [-1.89, 6.74, 15.03], [0.0, 7.11, 15.18], [0.0, 8.95, 15.91], [0.0, 6.77, 17.08], [0.0, 8.62, 17.82], [-1.89, 8.99, 17.96], [-1.89, 5.34, 18.55], [0.0, 5.71, 18.7], [0.0, 7.55, 19.43], [0.0, 5.38, 20.6], [0.0, 7.22, 21.33], [-1.89, 7.57, 21.47], [-0.0, 9.06, 22.03], [-1.89, 9.46, 22.15], [0.0, 6.09, 22.97], [-1.87, 8.97, 24.06], [-0.01, 5.7, 24.97], [-1.89, 6.08, 25.01], [-0.0, 7.52, 25.81], [-1.89, 8.03, 25.56], [-1.9, 9.64, 26.43], [3.78, 0.95, 6.58], [3.78, 2.56, 7.43], [5.68, 3.06, 7.21], [3.78, 4.52, 7.98], [5.67, 4.89, 8.0], [3.78, 1.63, 8.94], [5.68, 4.5, 10.04], [3.79, 1.14, 10.83], [5.68, 1.54, 10.96], [3.79, 3.02, 11.52], [5.68, 3.39, 11.66], [3.79, 0.11, 12.39], [5.68, 3.05, 13.57], [5.68, 4.9, 14.3], [5.68, 0.14, 14.45], [3.79, 1.62, 15.03], [5.68, 1.99, 15.18], [5.68, 3.83, 15.91], [5.68, 1.65, 17.08], [5.68, 3.5, 17.82], [3.79, 3.86, 17.96], [3.79, 0.22, 18.55], [5.68, 0.59, 18.7], [5.68, 2.43, 19.43], [5.68, 0.25, 20.6], [5.68, 2.1, 21.33], [3.79, 2.44, 21.46], [5.68, 3.93, 22.03], [3.79, 4.33, 22.14], [5.68, 0.97, 22.97], [3.79, 3.83, 24.04], [5.68, 0.58, 24.98], [3.79, 0.95, 25.05], [5.68, 2.41, 25.78], [3.79, 2.92, 25.56], [3.78, 4.55, 26.4], [1.89, 6.07, 6.58], [1.89, 7.68, 7.43], [3.78, 8.18, 7.21], [1.89, 9.64, 7.98], [3.78, 10.01, 8.0], [1.89, 6.75, 8.94], [3.78, 9.62, 10.04], [1.9, 6.26, 10.83], [3.79, 6.66, 10.96], [1.89, 8.14, 11.52], [3.79, 8.51, 11.66], [1.89, 5.23, 12.39], [3.79, 8.17, 13.57], [3.79, 10.02, 14.3], [3.79, 5.26, 14.45], [1.89, 6.74, 15.03], [3.79, 7.11, 15.18], [3.79, 8.95, 15.91], [3.79, 6.77, 17.08], [3.79, 8.62, 17.82], [1.89, 8.99, 17.96], [1.89, 5.34, 18.55], [3.79, 5.71, 18.7], [3.79, 7.55, 19.43], [3.79, 5.38, 20.6], [3.79, 7.22, 21.33], [1.89, 7.57, 21.47], [3.79, 9.05, 22.05], [1.89, 9.46, 22.14], [3.78, 6.09, 22.96], [1.86, 8.96, 24.05], [3.78, 5.72, 24.95], [1.88, 6.08, 25.02], [3.78, 7.54, 25.74], [1.88, 8.03, 25.55], [1.93, 9.63, 26.42], [-1.84, 9.57, 53.9], [0.64, 1.38, 52.2], [3.09, 9.57, 50.17], [-2.03, 9.57, 48.51], [0.47, 1.37, 46.81], [2.97, 1.38, 44.78], [-2.1, 9.57, 43.07], [0.56, 1.37, 40.07], [3.06, 9.57, 38.36], [-2.02, 9.57, 36.34], [0.49, 1.37, 34.64], [2.94, 1.37, 32.99], [-2.17, 9.57, 30.91], [0.27, 1.39, 29.2], [1.94, 3.42, 53.9], [0.64, 5.47, 52.2], [-0.69, 3.42, 50.17], [1.75, 3.42, 48.51], [0.47, 5.47, 46.81], [2.97, 5.47, 44.78], [1.68, 3.42, 43.07], [0.56, 5.47, 40.07], [-0.73, 3.42, 38.36], [1.77, 3.42, 36.34], [0.49, 5.47, 34.64], [2.94, 5.47, 32.98], [1.59, 3.41, 30.94], [0.34, 5.52, 29.28], [5.73, 1.37, 53.9], [4.43, 3.43, 52.2], [3.09, 1.38, 50.17], [5.54, 1.37, 48.51], [4.26, 3.42, 46.81], [-0.81, 3.43, 44.78], [5.47, 1.37, 43.07], [4.34, 3.42, 40.07], [3.06, 1.37, 38.36], [5.55, 1.37, 36.34], [4.28, 3.42, 34.64], [-0.84, 3.41, 32.98], [5.39, 1.36, 30.94], [4.1, 3.38, 29.29], [1.94, 7.52, 53.9], [0.64, 9.57, 52.2], [-0.69, 7.52, 50.17], [1.75, 7.52, 48.51], [0.47, 9.57, 46.81], [2.97, 9.57, 44.78], [1.68, 7.52, 43.07], [0.56, 9.57, 40.07], [-0.73, 7.52, 38.36], [1.77, 7.52, 36.34], [0.49, 9.57, 34.64], [2.96, 9.57, 33.04], [1.6, 7.54, 30.97], [0.27, 9.56, 29.24], [-1.84, 5.47, 53.9], [4.43, 7.52, 52.2], [3.09, 5.47, 50.17], [5.54, 5.47, 48.51], [4.26, 7.52, 46.81], [-0.81, 7.52, 44.78], [5.47, 5.47, 43.07], [4.34, 7.52, 40.07], [3.06, 5.47, 38.36], [-2.02, 5.47, 36.34], [4.28, 7.52, 34.64], [-0.86, 7.53, 32.96], [5.41, 5.49, 30.96], [4.09, 7.52, 29.25]], "relaxed_positions_A": [[-0.0, 0.95, 6.58], [-0.0, 2.56, 7.43], [1.89, 3.06, 7.21], [-0.0, 4.52, 7.98], [1.88, 4.89, 8.0], [-0.0, 1.63, 8.94], [1.89, 4.5, 10.04], [0.0, 1.14, 10.83], [1.89, 1.54, 10.96], [0.0, 3.02, 11.52], [1.89, 3.39, 11.66], [0.0, 0.11, 12.39], [1.89, 3.05, 13.57], [1.89, 4.9, 14.3], [1.89, 0.14, 14.45], [0.0, 1.62, 15.03], [1.89, 1.99, 15.18], [1.89, 3.83, 15.91], [1.89, 1.65, 17.08], [1.89, 3.5, 17.82], [0.0, 3.86, 17.96], [0.0, 0.22, 18.55], [1.89, 0.59, 18.7], [1.89, 2.43, 19.43], [1.89, 0.25, 20.6], [1.89, 2.1, 21.33], [0.0, 2.45, 21.46], [1.89, 3.94, 22.04], [0.0, 4.34, 22.17], [1.9, 0.98, 22.96], [0.0, 3.85, 24.06], [1.9, 0.61, 24.99], [0.0, 0.98, 25.01], [1.9, 2.44, 25.79], [0.0, 2.93, 25.59], [-0.02, 4.55, 26.42], [-1.9, 6.07, 6.58], [-1.9, 7.68, 7.43], [-0.0, 8.18, 7.21], [-1.9, 9.64, 7.98], [-0.01, 10.01, 8.0], [-1.89, 6.75, 8.94], [-0.0, 9.62, 10.04], [-1.89, 6.26, 10.83], [0.0, 6.66, 10.96], [-1.89, 8.14, 11.52], [0.0, 8.51, 11.66], [-1.89, 5.23, 12.39], [0.0, 8.17, 13.57], [0.0, 10.02, 14.3], [0.0, 5.26, 14.45], [-1.89, 6.74, 15.03], [0.0, 7.11, 15.18], [0.0, 8.95, 15.91], [0.0, 6.77, 17.08], [0.0, 8.62, 17.82], [-1.89, 8.99, 17.96], [-1.89, 5.34, 18.55], [0.0, 5.71, 18.7], [0.0, 7.55, 19.43], [0.0, 5.38, 20.6], [0.0, 7.22, 21.33], [-1.89, 7.57, 21.47], [-0.0, 9.06, 22.03], [-1.89, 9.47, 22.17], [-0.0, 6.1, 22.96], [-1.86, 8.98, 24.07], [-0.01, 5.73, 24.97], [-1.9, 6.11, 25.02], [-0.01, 7.54, 25.81], [-1.89, 8.07, 25.6], [-1.91, 9.68, 26.43], [3.78, 0.95, 6.58], [3.78, 2.56, 7.43], [5.68, 3.06, 7.21], [3.78, 4.52, 7.98], [5.67, 4.89, 8.0], [3.78, 1.63, 8.94], [5.68, 4.5, 10.04], [3.79, 1.14, 10.83], [5.68, 1.54, 10.96], [3.79, 3.02, 11.52], [5.68, 3.39, 11.66], [3.79, 0.11, 12.39], [5.68, 3.05, 13.57], [5.68, 4.9, 14.3], [5.68, 0.14, 14.45], [3.79, 1.62, 15.03], [5.68, 1.99, 15.18], [5.68, 3.83, 15.91], [5.68, 1.65, 17.08], [5.68, 3.5, 17.82], [3.79, 3.86, 17.96], [3.79, 0.22, 18.55], [5.68, 0.59, 18.7], [5.68, 2.43, 19.43], [5.68, 0.25, 20.6], [5.68, 2.1, 21.33], [3.79, 2.45, 21.46], [5.68, 3.94, 22.04], [3.79, 4.34, 22.16], [5.68, 0.98, 22.96], [3.79, 3.85, 24.06], [5.68, 0.61, 24.99], [3.79, 0.99, 25.04], [5.68, 2.43, 25.79], [3.79, 2.96, 25.6], [3.77, 4.59, 26.4], [1.89, 6.07, 6.58], [1.89, 7.68, 7.43], [3.78, 8.18, 7.21], [1.89, 9.64, 7.98], [3.78, 10.01, 8.0], [1.89, 6.75, 8.94], [3.78, 9.62, 10.04], [1.9, 6.26, 10.83], [3.79, 6.66, 10.96], [1.89, 8.14, 11.52], [3.79, 8.51, 11.66], [1.89, 5.23, 12.39], [3.79, 8.17, 13.57], [3.79, 10.02, 14.3], [3.79, 5.26, 14.45], [1.89, 6.74, 15.03], [3.79, 7.11, 15.18], [3.79, 8.95, 15.91], [3.79, 6.77, 17.08], [3.79, 8.62, 17.82], [1.89, 8.99, 17.96], [1.89, 5.34, 18.55], [3.79, 5.71, 18.7], [3.79, 7.55, 19.43], [3.79, 5.38, 20.6], [3.79, 7.22, 21.33], [1.89, 7.57, 21.46], [3.78, 9.06, 22.06], [1.89, 9.47, 22.16], [3.78, 6.1, 22.96], [1.85, 8.98, 24.06], [3.77, 5.75, 24.96], [1.88, 6.11, 25.01], [3.77, 7.57, 25.73], [1.88, 8.06, 25.58], [1.93, 9.67, 26.42], [-1.85, 9.57, 53.91], [0.64, 1.38, 52.2], [3.08, 9.57, 50.17], [-2.04, 9.57, 48.51], [0.46, 1.37, 46.81], [2.97, 1.38, 44.79], [-2.11, 9.57, 43.08], [0.55, 1.37, 40.08], [3.05, 9.57, 38.37], [-2.02, 9.56, 36.34], [0.49, 1.37, 34.64], [2.95, 1.37, 32.97], [-2.17, 9.58, 30.88], [0.28, 1.4, 29.16], [1.94, 3.42, 53.91], [0.64, 5.47, 52.2], [-0.7, 3.42, 50.17], [1.75, 3.42, 48.51], [0.46, 5.47, 46.81], [2.97, 5.47, 44.79], [1.68, 3.42, 43.08], [0.55, 5.47, 40.08], [-0.73, 3.42, 38.37], [1.76, 3.42, 36.34], [0.49, 5.47, 34.64], [2.95, 5.47, 32.94], [1.59, 3.41, 30.92], [0.36, 5.52, 29.26], [5.72, 1.37, 53.91], [4.42, 3.42, 52.2], [3.08, 1.37, 50.17], [5.53, 1.37, 48.51], [4.25, 3.42, 46.81], [-0.82, 3.42, 44.79], [5.46, 1.37, 43.08], [4.34, 3.42, 40.08], [3.05, 1.37, 38.37], [5.55, 1.37, 36.34], [4.27, 3.42, 34.64], [-0.84, 3.42, 32.96], [5.38, 1.36, 30.93], [4.11, 3.36, 29.25], [1.94, 7.52, 53.91], [0.64, 9.57, 52.2], [-0.7, 7.52, 50.17], [1.75, 7.52, 48.51], [0.46, 9.57, 46.81], [2.97, 9.57, 44.79], [1.68, 7.52, 43.08], [0.55, 9.56, 40.08], [-0.73, 7.52, 38.37], [1.76, 7.52, 36.34], [0.49, 9.57, 34.64], [2.97, 9.57, 33.01], [1.59, 7.53, 30.96], [0.28, 9.57, 29.22], [-1.85, 5.47, 53.91], [4.42, 7.52, 52.2], [3.08, 5.47, 50.17], [5.53, 5.47, 48.51], [4.25, 7.52, 46.81], [-0.82, 7.52, 44.79], [5.46, 5.47, 43.08], [4.34, 7.52, 40.08], [3.05, 5.47, 38.37], [-2.02, 5.47, 36.34], [4.27, 7.52, 34.64], [-0.85, 7.53, 32.92], [5.41, 5.48, 30.94], [4.14, 7.51, 29.22]], "largest_force_eV_per_A": 0.016}, "notes_on_the_results": {"warnings": ["The slab of TiO₂ carries a field, by which its levels are put 0.14 eV lower at the interface than in its middle. The values are less sure for that.", "Spin–orbit coupling may close or invert GeSb₂Te₄'s gap, so its edges may be out by a few tenths of an eV.", "In r²SCAN's narrower gaps the two crystals' bands overlap, so charge that passes between them may make the offsets too small.", "The comparison with measurements had no search of the whole zone, and took every spin–orbit shift from r²SCAN, so it doesn't test how the edges of GeSb₂Te₄ are found here."]}, "run_times": ["structure search with the learned potential PET-MAD and D3 (214 atoms): 430 s on 16 vCPUs (AMD EPYC).", "r²SCAN+rVV10 potentials and edges of a bulk crystal in our DFT code, 2 runs (6 to 7 atoms): 7 to 18 s each on 16 vCPUs (Intel Xeon).", "HSE06 band edges of a bulk crystal in our DFT code, 2 runs (6 to 7 atoms): 8 to 31 s each on 16 vCPUs (AMD EPYC).", "r²SCAN+rVV10 relaxation of a slab in our DFT code, 3 runs (70 to 214 atoms): 47 to 819 s each on 16 vCPUs (AMD EPYC, Intel Xeon).", "r²SCAN+rVV10 single point of a slab in our DFT code, 3 runs (70 to 214 atoms): 47 to 556 s each on 16 vCPUs (AMD EPYC).", "HSE06 band edges of TiO₂, at listed points and over the zone, in our DFT code (6 atoms): 12 s on 16 vCPUs (AMD EPYC).", "HSE06 band edges of GeSb₂Te₄, at listed points and over the zone, in our DFT code (7 atoms): 35 s on 16 vCPUs (Intel Xeon).", "HSE06 band edges of GeSb₂Te₄ over the zone, without and with spin–orbit coupling, each started from r²SCAN, in our DFT code (7 atoms): 131 s on 16 vCPUs (Intel Xeon)."]}